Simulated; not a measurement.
{"material": "P4/mmm NbRu(101) on Cmcm BaZnOS(110)", "family": "metals on semiconductors and insulators", "design": {"substrate": "BaZnOS", "film": "NbRu", "fit": 1}, "method": "One abrupt interface between two stoichiometric slabs in vacuum, at 0 K, with the film strained to the substrate. Indices are on the axes of each space group's standard setting. Each crystal was relaxed beforehand in r²SCAN+rVV10 in VASP. The learned potential PET-MAD ranked its faces and endings, and with D3 chose the arrangement, and but for magnetic metals and some other magnets set the film's thinning and inner displacements and each slab's far face, which DFT holds as they are. r²SCAN+rVV10 in our DFT code (PAW, 480 eV, dipole correction) relaxed up to 6 Å on each side of the interface, and the same atoms of each slab alone, for up to three pairs of endings. The values are those of the pair with the highest work of separation less the cost of its two cuts, which is the potential's less what the bare slabs gain in DFT. Band edges are those of the unstrained bulk crystals in HSE06, plus any spin–orbit shift from r²SCAN in VASP, lined up by the atoms' potentials in each slab's middle, and followed to the interface along any field there.", "check_against_measurements": {"summary": "The barriers were compared with published measurements on 249 pairs, whatever face was measured and with a pair's two barriers related by its measured gap, and were 0.45 eV off for electrons and 0.53 for holes (root mean square), with the largest misses on wide gaps. Their differences between two substrates under one metal beat predicting none, though for electrons only narrowly without the gaps of over 5 eV, but those between two metals on one substrate didn't: they were 0.44 eV off against 0.38, though 70% of those measured at 0.2 eV or more had the right sign. The works were compared with those of 62 pairs, mostly from liquid drops on ceramics or glass and then raised by 28% (the median by which the solid metals' calculated surface energies exceed their liquids' measured surface tensions), and were 0.76 J/m² too high on average, most of all on nitrides, SiC and diamond, and their differences were worse than predicting none (1.04 against 0.54 J/m²). The dipole is unchecked. Where two metals' barriers were calculated to differ by 0.65 eV or more, the measured difference was typically a third of that, so a ranking of metals is the calculation's, and may not hold in real contacts. The 25 electron barriers that were calculated at 0.6 eV or less, with 1.5 eV or more for holes, were 0.5 eV too low on average. About a fifth of the library was added after this comparison: most of its magnets, ordered alloys and semimetals, every crystal of over 24 atoms, and those with Pr, Nd or a noble gas. Eleven electron barriers with those metals, seven of them Cr's, were then 0.77 eV off, or 0.43 without Cr on BN, which was 2.2 eV too low. Three more were stopped unfinished.", "properties": {"electron barrier": {"bar": "missed, with an error in a change of substrate of 0.63 eV, against a bar of 0.40 and 1.31 for predicting no change", "least_change_taken_as_resolved": "0.65 eV"}, "hole barrier": {"bar": "missed, with an error in a change of substrate of 0.80 eV, against a bar of 0.40 and 1.71 for predicting no change", "least_change_taken_as_resolved": "0.8 eV"}}, "failed": {"a barrier's change between two metals on one substrate": "an error of 0.44 eV, against a bar of 0.40 and 0.38 for predicting no change", "work of separation": "an error in a change of 1.04 J/m², against a bar of 0.45 and 0.54 for predicting no change"}}, "known_limit": "Against measurements of liquid metals on crystals with a gap, this method's works of separation did worse than predicting no change. They are those of ideal, clean faces, and can be many times the measured ones, above all on diamond, SiC and nitrides. Our DFT code often warns that a k-mesh, which is shifted off Γ, lacks the crystal's symmetry. For 107 bulk crystals with that warning, the HSE06 gaps were within 0.1 eV of VASP's. Its effect on the slabs is untested.", "warnings": ["Nothing tests how far the two crystals would react in time, or whether this interface could be grown. Other faces, endings or oxygen contents can give very different values."], "caution": "Some of these results are doubtful; see the notes after them.", "substrate": {"formula": "BaZnOS", "space_group": "Cmcm", "lattice_lengths_A": [3.932, 12.838, 6.094], "face": "(110)", "cells_in_the_ending": 1, "outer_planes_before_relaxing": "Zn, O₂ at 0.4 Å, Zn at 0.7 Å, S at 1.5 Å", "on_the_relaxed_bare_face": "each element's outermost atom lies at a depth of 0.0 Å for Zn, 0.4 Å for O, 1.1 Å for S and 1.5 Å for Ba", "hse06_gap_eV": 3.38, "r2scan_rvv10_gap_without_spin_orbit_coupling_eV": 2.62, "spin_orbit_coupling_included": true, "bare_ionisation_energy_eV": 5.3, "bare_electron_affinity_eV": 1.92}, "film": {"formula": "NbRu", "space_group": "P4/mmm", "lattice_lengths_A": [3.039, 3.039, 3.399], "face": "(101)", "cells_in_the_ending": 1, "outer_planes_before_relaxing": "NbRu, NbRu at 2.3 Å", "on_the_relaxed_bare_face": "each element's outermost atom lies at a depth of 0.0 Å for Nb and 0.3 Å for Ru", "note": "The lattice lengths are the unstrained crystal's, and the bare levels the strained film's.", "bare_work_function_eV": 4.47}, "fit": "6 cells of NbRu(101) on 2 of BaZnOS(110), with [010] along [001], in 81.8 Å² and 152 atoms; the film is strained by +0.3% and −1.8% in the plane and +1.1% along its normal", "values": {"electron_barrier_eV": 1.49, "hole_barrier_eV": 1.89, "work_of_separation_J_per_m2": 2.52, "shortest_distance_across_A": 1.9, "interface_dipole_eV": 1.06}, "standard_errors": {}, "definitions": {"electron_barrier_eV": "The substrate's conduction edge less the Fermi level.", "hole_barrier_eV": "The Fermi level less the substrate's valence edge.", "work_of_separation_J_per_m2": "The energy to part the interface into two relaxed slabs, with the film still strained.", "shortest_distance_across_A": "The shortest distance between an atom of the substrate and one of the film.", "interface_dipole_eV": "How far joining raises the film's levels against the substrate's, from where a common vacuum level puts them."}, "search": ["the learned potential PET-MAD, with D3's dispersion, relaxed 48 placings of 3 pairs of endings, and has a work of separation of 2.63 J/m² for this one", "BaZnOS ends, before relaxing and in one cell of its face, in Zn, O₂ at 0.4 Å, Zn at 0.7 Å, S at 1.5 Å", "NbRu ends, before relaxing and in one cell of its face, in NbRu, NbRu at 2.3 Å"], "other_endings": ["in the same DFT with BaZnOS ending in Ba, S at 0.3 Å, Zn at 1.1 Å, O₂ at 1.5 Å, which ranks 0.72 J/m² behind: electron barrier 0.73 eV, hole barrier 2.65 eV, dipole +2.50 eV and work of separation 1.89 J/m², with a bare ionisation energy of 4.62 eV for BaZnOS and Nb–O nearest across (its joined cell's furthest atom, of Zn, moved 1.94 Å; less sure, for a rearranged joined cell)", "in the same DFT with BaZnOS ending in S, Ba at 0.3 Å, Ba at 1.1 Å, S at 1.5 Å, which ranks 1.32 J/m² behind: electron barrier 1.00 eV, hole barrier 2.38 eV, dipole +1.73 eV and work of separation 1.21 J/m², with a bare ionisation energy of 5.12 eV for BaZnOS and Ru–S nearest across (its joined cell's furthest atom, of S, moved 1.96 Å; less sure, for a rearranged joined cell and the start of a reaction or of mixing)"], "bonding": "shortest distance across 1.90 Å (Nb–O, the film's atom first); contacts within 1.17 times their covalent radii and 0.7 Å of both atoms' shortest: Nb–O 4.9 per nm² at 1.90–1.96 Å, Ru–Zn 4.9 per nm² at 2.40–2.87 Å, Ru–Ba 1.2 per nm² at 3.95 Å", "structure": {"cell_A": [[6.094, 0.0, 0.0], [0.0, 13.426, 0.0], [0.0, 0.0, 44.8]], "symbols": "S Ba Ba S Zn O O Zn S Ba Ba S Zn O O Zn S Ba Ba S Zn O O Zn S Ba Ba S Zn O O Zn S Ba Ba S Zn O O Zn S Ba Ba S Zn O O Zn S Ba Ba S Zn O O Zn S Ba Ba S Zn O O Zn S Ba Ba S Zn O O Zn S Ba Ba S Zn O O Zn Nb Ru Nb Ru Nb Ru Nb Ru Nb Ru Nb Ru Nb Ru Nb Ru Nb Ru Nb Ru Nb Ru Nb Ru Nb Ru Nb Ru Nb Ru Nb Ru Nb Ru Nb Ru Nb Ru Nb Ru Nb Ru Nb Ru Nb Ru Nb Ru Nb Ru Nb Ru Nb Ru Nb Ru Nb Ru Nb Ru Nb Ru Nb Ru Nb Ru Nb Ru Nb Ru Nb Ru", "substrate_atoms": 80, "positions_from_the_learned_potential_A": [[1.52, 3.46, 6.68], [4.57, 2.95, 7.26], [1.52, 0.07, 7.92], [4.57, 6.02, 8.01], [1.52, 3.24, 8.94], [3.06, 2.08, 9.42], [6.07, 2.08, 9.42], [4.57, 0.82, 9.75], [1.52, 5.02, 10.5], [4.57, 3.99, 10.87], [1.52, 1.37, 11.65], [4.57, 0.29, 12.0], [1.52, 4.47, 12.76], [3.05, 3.26, 13.13], [0.0, 3.26, 13.13], [4.57, 2.05, 13.5], [1.52, 6.21, 14.29], [4.57, 5.15, 14.61], [1.52, 2.52, 15.41], [4.57, 1.46, 15.74], [1.52, 5.62, 16.52], [3.05, 4.41, 16.89], [0.0, 4.41, 16.89], [4.57, 3.2, 17.26], [1.52, 0.65, 18.05], [4.57, 6.3, 18.37], [1.52, 3.67, 19.17], [4.57, 2.61, 19.5], [1.52, 0.14, 20.34], [3.04, 5.51, 20.65], [0.02, 5.51, 20.66], [4.57, 4.31, 21.02], [1.53, 1.71, 22.21], [4.57, 0.59, 22.58], [1.52, 5.03, 23.14], [4.57, 3.86, 23.3], [1.52, 1.66, 24.54], [3.12, 12.56, 24.46], [6.01, 12.56, 24.46], [4.57, 5.58, 24.75], [1.52, 10.18, 6.68], [4.57, 9.67, 7.26], [1.52, 6.78, 7.92], [4.57, 12.74, 8.01], [1.52, 9.95, 8.94], [3.06, 8.79, 9.42], [6.07, 8.79, 9.42], [4.57, 7.54, 9.75], [1.52, 11.73, 10.5], [4.57, 10.7, 10.87], [1.52, 8.08, 11.65], [4.57, 7.0, 12.0], [1.52, 11.18, 12.76], [3.05, 9.97, 13.13], [0.0, 9.97, 13.13], [4.57, 8.76, 13.5], [1.52, 12.92, 14.29], [4.57, 11.86, 14.61], [1.52, 9.24, 15.41], [4.57, 8.17, 15.74], [1.52, 12.33, 16.52], [3.05, 11.12, 16.89], [0.0, 11.12, 16.89], [4.57, 9.91, 17.26], [1.52, 7.36, 18.05], [4.57, 13.01, 18.37], [1.52, 10.39, 19.17], [4.57, 9.32, 19.5], [1.53, 6.71, 20.28], [3.04, 12.37, 20.65], [6.09, 12.38, 20.65], [4.57, 11.18, 20.85], [1.53, 8.43, 21.83], [4.57, 7.35, 22.06], [1.52, 11.39, 22.81], [4.58, 10.12, 22.77], [1.52, 8.44, 24.18], [3.09, 7.04, 24.4], [6.04, 7.05, 24.4], [4.56, 11.0, 24.68], [3.04, 6.03, 38.12], [4.57, 3.8, 37.88], [3.04, 3.79, 35.78], [4.56, 6.04, 35.88], [3.04, 5.97, 33.53], [4.56, 3.73, 33.53], [3.04, 3.23, 31.36], [4.56, 5.51, 31.2], [3.02, 5.5, 29.07], [4.57, 3.21, 29.08], [3.04, 3.26, 26.66], [4.57, 5.37, 27.13], [3.04, 10.51, 38.12], [4.57, 8.28, 37.88], [3.04, 8.27, 35.78], [4.56, 10.52, 35.88], [3.04, 10.44, 33.53], [4.56, 8.21, 33.53], [3.04, 7.8, 31.3], [4.57, 9.95, 31.03], [3.04, 9.92, 28.75], [4.57, 7.69, 29.0], [3.05, 7.53, 26.29], [4.57, 9.73, 26.81], [3.04, 1.56, 38.12], [4.57, 12.75, 37.88], [3.04, 12.74, 35.78], [4.56, 1.57, 35.88], [3.04, 1.49, 33.53], [4.56, 12.68, 33.53], [3.05, 12.14, 31.28], [4.57, 0.94, 31.15], [3.06, 0.95, 28.98], [4.56, 12.13, 28.9], [3.0, 12.34, 26.32], [4.56, 1.07, 26.95], [6.09, 6.03, 38.12], [1.52, 3.8, 37.88], [6.09, 3.79, 35.78], [1.51, 6.04, 35.88], [6.09, 5.97, 33.53], [1.52, 3.73, 33.53], [6.09, 3.23, 31.36], [1.52, 5.51, 31.2], [0.02, 5.5, 29.06], [1.52, 3.2, 29.0], [6.08, 3.26, 26.64], [1.52, 5.41, 27.01], [6.09, 10.51, 38.12], [1.52, 8.28, 37.88], [6.09, 8.27, 35.78], [1.51, 10.52, 35.88], [6.09, 10.44, 33.53], [1.52, 8.21, 33.53], [0.0, 7.8, 31.29], [1.52, 9.96, 31.04], [0.0, 9.92, 28.75], [1.52, 7.74, 28.93], [6.08, 7.53, 26.29], [1.52, 9.97, 26.67], [6.09, 1.56, 38.12], [1.52, 12.75, 37.88], [6.09, 12.74, 35.78], [1.51, 1.57, 35.88], [6.09, 1.49, 33.53], [1.52, 12.68, 33.53], [6.09, 12.14, 31.28], [1.52, 0.94, 31.13], [6.07, 0.95, 28.98], [1.52, 12.14, 28.92], [0.03, 12.34, 26.31], [1.52, 1.03, 26.95]], "relaxed_positions_A": [[1.52, 3.46, 6.68], [4.57, 2.95, 7.26], [1.52, 0.07, 7.92], [4.57, 6.02, 8.01], [1.52, 3.24, 8.94], [3.06, 2.08, 9.42], [6.07, 2.08, 9.42], [4.57, 0.82, 9.75], [1.52, 5.02, 10.5], [4.57, 3.99, 10.87], [1.52, 1.37, 11.65], [4.57, 0.29, 12.0], [1.52, 4.47, 12.76], [3.05, 3.26, 13.13], [0.0, 3.26, 13.13], [4.57, 2.05, 13.5], [1.52, 6.21, 14.29], [4.57, 5.15, 14.61], [1.52, 2.52, 15.41], [4.57, 1.46, 15.74], [1.52, 5.62, 16.52], [3.05, 4.41, 16.89], [0.0, 4.41, 16.89], [4.57, 3.2, 17.26], [1.52, 0.65, 18.05], [4.57, 6.3, 18.37], [1.52, 3.67, 19.17], [4.57, 2.61, 19.5], [1.52, 0.13, 20.34], [3.03, 5.51, 20.66], [0.02, 5.51, 20.66], [4.57, 4.32, 21.02], [1.52, 1.62, 22.26], [4.57, 0.59, 22.55], [1.52, 5.02, 23.11], [4.57, 3.86, 23.31], [1.53, 1.1, 24.54], [3.09, 12.61, 24.48], [6.04, 12.6, 24.48], [4.57, 5.58, 24.77], [1.52, 10.18, 6.68], [4.57, 9.67, 7.26], [1.52, 6.78, 7.92], [4.57, 12.74, 8.01], [1.52, 9.95, 8.94], [3.06, 8.79, 9.42], [6.07, 8.79, 9.42], [4.57, 7.54, 9.75], [1.52, 11.73, 10.5], [4.57, 10.7, 10.87], [1.52, 8.08, 11.65], [4.57, 7.0, 12.0], [1.52, 11.18, 12.76], [3.05, 9.97, 13.13], [0.0, 9.97, 13.13], [4.57, 8.76, 13.5], [1.52, 12.92, 14.29], [4.57, 11.86, 14.61], [1.52, 9.24, 15.41], [4.57, 8.17, 15.74], [1.52, 12.33, 16.52], [3.05, 11.12, 16.89], [0.0, 11.12, 16.89], [4.57, 9.91, 17.26], [1.52, 7.36, 18.05], [4.57, 13.01, 18.37], [1.52, 10.39, 19.17], [4.57, 9.32, 19.5], [1.52, 6.72, 20.28], [3.04, 12.36, 20.62], [6.1, 12.36, 20.62], [4.57, 11.18, 20.83], [1.52, 8.41, 21.86], [4.57, 7.36, 22.08], [1.52, 11.4, 22.78], [4.57, 10.15, 22.76], [1.52, 8.48, 24.22], [3.08, 7.05, 24.43], [6.06, 7.05, 24.43], [4.57, 11.02, 24.68], [3.05, 6.06, 38.14], [4.58, 3.83, 37.9], [3.05, 3.82, 35.8], [4.57, 6.07, 35.9], [3.05, 5.99, 33.54], [4.57, 3.76, 33.54], [3.04, 3.22, 31.39], [4.57, 5.56, 31.26], [3.02, 5.48, 29.12], [4.56, 3.2, 29.07], [3.05, 3.23, 26.71], [4.57, 5.32, 27.15], [3.05, 10.53, 38.14], [4.58, 8.3, 37.9], [3.05, 8.29, 35.8], [4.57, 10.54, 35.9], [3.05, 10.47, 33.54], [4.57, 8.23, 33.54], [3.04, 7.85, 31.26], [4.57, 9.95, 31.0], [3.04, 9.93, 28.74], [4.57, 7.67, 28.98], [3.06, 7.51, 26.33], [4.57, 9.74, 26.8], [3.05, 1.58, 38.14], [4.58, 12.78, 37.9], [3.05, 12.77, 35.8], [4.57, 1.59, 35.9], [3.05, 1.52, 33.54], [4.57, 12.71, 33.54], [3.04, 12.14, 31.31], [4.57, 0.96, 31.16], [3.06, 0.92, 29.04], [4.57, 12.13, 28.92], [3.0, 12.34, 26.36], [4.57, 1.07, 27.01], [6.1, 6.06, 38.14], [1.53, 3.83, 37.9], [6.1, 3.82, 35.8], [1.52, 6.07, 35.9], [6.1, 5.99, 33.54], [1.52, 3.76, 33.54], [6.09, 3.22, 31.39], [1.52, 5.55, 31.26], [0.01, 5.48, 29.12], [1.52, 3.2, 29.03], [6.08, 3.23, 26.71], [1.52, 5.4, 27.05], [6.1, 10.53, 38.14], [1.53, 8.3, 37.9], [6.1, 8.29, 35.8], [1.52, 10.54, 35.9], [6.1, 10.47, 33.54], [1.52, 8.23, 33.54], [-0.0, 7.85, 31.26], [1.52, 9.96, 31.0], [-0.0, 9.93, 28.74], [1.52, 7.7, 28.95], [6.07, 7.51, 26.33], [1.52, 9.96, 26.68], [6.1, 1.58, 38.14], [1.53, 12.78, 37.9], [6.1, 12.77, 35.8], [1.52, 1.59, 35.9], [6.1, 1.52, 33.54], [1.52, 12.71, 33.54], [6.09, 12.14, 31.31], [1.52, 0.96, 31.16], [6.07, 0.92, 29.04], [1.52, 12.15, 28.91], [0.03, 12.34, 26.36], [1.52, 1.1, 26.99]], "largest_force_eV_per_A": 0.049}, "notes_on_the_results": {"warnings": ["The joined cell has rearranged, moving an atom of Zn in BaZnOS by 1.2 Å, and another search could end elsewhere."]}, "run_times": ["structure search with the learned potential PET-MAD and D3 (152 atoms): 287 s on 16 vCPUs (AMD EPYC).", "r²SCAN+rVV10 potentials and edges of a bulk crystal in our DFT code (8 atoms): 7 s on 16 vCPUs (Intel Xeon).", "HSE06 band edges of a bulk crystal in our DFT code (8 atoms): 10 s on 16 vCPUs (AMD EPYC).", "r²SCAN+rVV10 relaxation of a slab in our DFT code, 7 runs (72 to 152 atoms): 64 to 1,018 s each on 16 vCPUs (AMD EPYC, Intel Xeon).", "r²SCAN+rVV10 single point of a slab in our DFT code, 3 runs (152 atoms): 267 to 550 s each on 60 vCPUs (Intel Xeon).", "r²SCAN+rVV10 single point of a slab in our DFT code, 4 runs (72 to 80 atoms): 100 to 390 s each on 16 vCPUs (AMD EPYC, Intel Xeon)."]}